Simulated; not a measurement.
{"series": "Wet etching by F⁻, with 3 further water molecules: A bond across the dimer of a nine-atom cage cut from Si(100) and capped with H", "what_changes": "the centre's groups", "about": "These values are gathered from the members' own records, and the series may have further members that aren't given here. A pair of members is compared in the methods that have both. The methods disagree on it if two put it in opposite orders, each by more than any stated margin, and it's otherwise too close to tell if one is within that margin. Signs are counted likewise. A percentage is null where the mean size is within the margin. Agreement between methods doesn't show that they're right.", "quantities": [{"quantity": "the free-energy barrier at 25 °C, in kJ/mol, as the largest rise from the separate reactants, their complex or an intermediate", "methods_and_checks": ["Each cluster is a free molecule, whose name gives the bond that breaks after a dash, or as atoms 1 and 2 of its SMILES, and one step's rate isn't a film's etch rate. The functionals' values are def2-TZVPD single points by PySCF 2.15.1, in SMD water unless another continuum is named, on B3LYP-D4's structures, which a learned potential proposed, and with B3LYP-D4's vibrations. Any CCSD(T) is Psi4 1.11's DLPNO, with MP2's correction to the basis limit and ωB97M-V's solvation. The separate reactants are the cluster alone, and the etchant with its waters, each at 1 mol/L but for water, which is pure. Every method's barrier is along the path whose top is the lowest found by ωB97M-V, though it may start from a minimum beside that path, and every method's highest free energy is on that same path, which needn't be the lowest by the other methods. These calculations missed their check against measurements. ωB97M-V's barriers are 13 kJ/mol (17%) off on average for molecules in water, and order 49 of 53 clearly different pairs rightly, but its differences are about as far off as the measured ones are large. Against films' etch rates it's 27 kJ/mol (30%) off for Si, Ge and their compounds, and 44 (54%) too low for metals' oxides. It orders only 24 of 35 clear pairs of films rightly, and wrongly makes nitride faster than silica in dilute HF, and Ge slower than Si in H₂O₂."], "members": [{"member": "SiH–Si across the dimer of a nine-atom cage cut from Si(100) and capped with H", "note": "Associative.", "ωB97M-V": 82.7, "PBE0-D3(BJ)": 92.4, "r²SCAN-D4": 79.6, "LC-ωPBE-D3(BJ)": 102.4, "ωB97M-V in C-PCM": 78.8}, {"member": "Si(OH)–Si across the dimer of a nine-atom cage cut from Si(100) and capped with H", "note": "Associative.", "ωB97M-V": 36.3, "PBE0-D3(BJ)": 46.2, "r²SCAN-D4": 37.2, "LC-ωPBE-D3(BJ)": 58.9, "ωB97M-V in C-PCM": 31.2}, {"member": "SiF–Si across the dimer of a nine-atom cage cut from Si(100) and capped with H", "note": "Associative.", "ωB97M-V": 40.2, "PBE0-D3(BJ)": 51.6, "r²SCAN-D4": 32.8, "LC-ωPBE-D3(BJ)": 60.7, "ωB97M-V in C-PCM": 31.2}], "agreement": {"margin": 4.0, "all methods": {"on_each_member's_sign": {"agree": 3, "disagree": 0}, "on_each_pair's_order": {"agree": 2, "disagree": 1}}, "PBE0-D3(BJ) against ωB97M-V": {"on_each_member's_sign": {"agree": 3, "disagree": 0}, "on_each_pair's_order": {"agree": 2, "disagree": 0, "too_close_to_tell": 1}, "mean_difference": 10.3, "mean_absolute_difference_as_percent_of_the_mean_size": 19.5, "mean_absolute_difference_in_changes_between_members_as_percent_of_their_mean_size": 3.7}, "r²SCAN-D4 against ωB97M-V": {"on_each_member's_sign": {"agree": 3, "disagree": 0}, "on_each_pair's_order": {"agree": 2, "disagree": 0, "too_close_to_tell": 1}, "mean_difference": -3.2, "mean_absolute_difference_as_percent_of_the_mean_size": 7.2, "mean_absolute_difference_in_changes_between_members_as_percent_of_their_mean_size": 17.9}, "LC-ωPBE-D3(BJ) against ωB97M-V": {"on_each_member's_sign": {"agree": 3, "disagree": 0}, "on_each_pair's_order": {"agree": 2, "disagree": 0, "too_close_to_tell": 1}, "mean_difference": 20.9, "mean_absolute_difference_as_percent_of_the_mean_size": 39.4, "mean_absolute_difference_in_changes_between_members_as_percent_of_their_mean_size": 6.2}, "ωB97M-V in C-PCM against ωB97M-V": {"on_each_member's_sign": {"agree": 3, "disagree": 0}, "on_each_pair's_order": {"agree": 2, "disagree": 0, "too_close_to_tell": 1}, "mean_difference": -6.0, "mean_absolute_difference_as_percent_of_the_mean_size": 11.3, "mean_absolute_difference_in_changes_between_members_as_percent_of_their_mean_size": 11.0}}}, {"quantity": "the path's highest free energy above the separate reactants at 25 °C, in kJ/mol", "methods_and_checks": ["Each cluster is a free molecule, whose name gives the bond that breaks after a dash, or as atoms 1 and 2 of its SMILES, and one step's rate isn't a film's etch rate. The functionals' values are def2-TZVPD single points by PySCF 2.15.1, in SMD water unless another continuum is named, on B3LYP-D4's structures, which a learned potential proposed, and with B3LYP-D4's vibrations. Any CCSD(T) is Psi4 1.11's DLPNO, with MP2's correction to the basis limit and ωB97M-V's solvation. The separate reactants are the cluster alone, and the etchant with its waters, each at 1 mol/L but for water, which is pure. Every method's barrier is along the path whose top is the lowest found by ωB97M-V, though it may start from a minimum beside that path, and every method's highest free energy is on that same path, which needn't be the lowest by the other methods. These calculations missed their check against measurements. ωB97M-V's barriers are 13 kJ/mol (17%) off on average for molecules in water, and order 49 of 53 clearly different pairs rightly, but its differences are about as far off as the measured ones are large. Against films' etch rates it's 27 kJ/mol (30%) off for Si, Ge and their compounds, and 44 (54%) too low for metals' oxides. It orders only 24 of 35 clear pairs of films rightly, and wrongly makes nitride faster than silica in dilute HF, and Ge slower than Si in H₂O₂."], "members": [{"member": "SiH–Si across the dimer of a nine-atom cage cut from Si(100) and capped with H", "ωB97M-V": 82.7, "PBE0-D3(BJ)": 92.4, "r²SCAN-D4": 79.6, "LC-ωPBE-D3(BJ)": 102.4, "ωB97M-V in C-PCM": 78.8}, {"member": "Si(OH)–Si across the dimer of a nine-atom cage cut from Si(100) and capped with H", "ωB97M-V": 36.3, "PBE0-D3(BJ)": 46.2, "r²SCAN-D4": 37.2, "LC-ωPBE-D3(BJ)": 58.9, "ωB97M-V in C-PCM": 31.2}, {"member": "SiF–Si across the dimer of a nine-atom cage cut from Si(100) and capped with H", "ωB97M-V": 40.2, "PBE0-D3(BJ)": 51.6, "r²SCAN-D4": 32.8, "LC-ωPBE-D3(BJ)": 60.7, "ωB97M-V in C-PCM": 31.2}], "agreement": {"margin": 4.0, "all methods": {"on_each_member's_sign": {"agree": 3, "disagree": 0}, "on_each_pair's_order": {"agree": 2, "disagree": 1}}, "PBE0-D3(BJ) against ωB97M-V": {"on_each_member's_sign": {"agree": 3, "disagree": 0}, "on_each_pair's_order": {"agree": 2, "disagree": 0, "too_close_to_tell": 1}, "mean_difference": 10.3, "mean_absolute_difference_as_percent_of_the_mean_size": 19.5, "mean_absolute_difference_in_changes_between_members_as_percent_of_their_mean_size": 3.7}, "r²SCAN-D4 against ωB97M-V": {"on_each_member's_sign": {"agree": 3, "disagree": 0}, "on_each_pair's_order": {"agree": 2, "disagree": 0, "too_close_to_tell": 1}, "mean_difference": -3.2, "mean_absolute_difference_as_percent_of_the_mean_size": 7.2, "mean_absolute_difference_in_changes_between_members_as_percent_of_their_mean_size": 17.9}, "LC-ωPBE-D3(BJ) against ωB97M-V": {"on_each_member's_sign": {"agree": 3, "disagree": 0}, "on_each_pair's_order": {"agree": 2, "disagree": 0, "too_close_to_tell": 1}, "mean_difference": 20.9, "mean_absolute_difference_as_percent_of_the_mean_size": 39.4, "mean_absolute_difference_in_changes_between_members_as_percent_of_their_mean_size": 6.2}, "ωB97M-V in C-PCM against ωB97M-V": {"on_each_member's_sign": {"agree": 3, "disagree": 0}, "on_each_pair's_order": {"agree": 2, "disagree": 0, "too_close_to_tell": 1}, "mean_difference": -6.0, "mean_absolute_difference_as_percent_of_the_mean_size": 11.3, "mean_absolute_difference_in_changes_between_members_as_percent_of_their_mean_size": 11.0}}}]}